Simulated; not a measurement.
{"series": "Adsorption of aromatic rings on amorphous Al₂O₃ with 7.2 OH per nm²", "what_changes": "the ring", "about": "These values are gathered from the members' own records, and the series may have further members that aren't given here. A pair of members is compared in the methods that have both. The methods disagree on it if two put it in opposite orders, each by more than any stated margin, and it's otherwise too close to tell if one is within that margin. Signs are counted likewise. A percentage is null where the mean size is within the margin. Agreement between methods doesn't show that they're right.", "quantities": [{"quantity": "adsorption energy, in eV", "methods_and_checks": ["Plane-wave PAW DFT, with one adsorbate in a periodic slab's cell. A learned potential proposed the poses, r²SCAN+rVV10 relaxed the best, and the other functionals took its lowest structure, which they relaxed again on metals and left as it was elsewhere, so another form may be lower in them. Each value is for the lowest structure found in which the adsorbate stays whole, counted from the clean slab and the free adsorbate, and is negative for binding. A member that reacted in every start, or in effect in its lowest structure, is missing. Reactions weren't searched for and no barrier was calculated, so a member with no remark on a lower product may be only metastable too. Members can also differ in their cell, as each one's coverage shows, and unlike surfaces in their slab's thickness and in how fully they're ended."], "members": [{"member": "C6H6", "note": "0.9 per nm²; no bond to the surface; counted from a metastable form of the clean slab; its class is unchecked against measurements", "r²SCAN+rVV10": -0.68, "rev-vdW-DF2": -0.61, "RPBE-D3": -0.71, "HSE06-D3": -0.8, "ωB97M-V": -0.71}, {"member": "pyridine", "note": "0.9 per nm²; N bonded to the surface's Al at 2.04 Å; counted from a metastable form of the clean slab; its class is unchecked against measurements", "r²SCAN+rVV10": -1.46, "rev-vdW-DF2": -1.35, "RPBE-D3": -1.35, "HSE06-D3": -1.44, "ωB97M-V": -1.48}, {"member": "pyrrole", "note": "0.9 per nm²; hydrogen-bonded, with 1 O–H bond of the slab opened; counted from a metastable form of the clean slab; its class is unchecked against measurements", "r²SCAN+rVV10": -0.99, "rev-vdW-DF2": -0.89, "RPBE-D3": -0.96, "HSE06-D3": -1.08, "ωB97M-V": -1.0}, {"member": "thiophene", "note": "0.9 per nm²; no bond to the surface, with 1 O–H bond of the slab opened; counted from a metastable form of the clean slab; its class is unchecked against measurements", "r²SCAN+rVV10": -0.73, "rev-vdW-DF2": -0.64, "RPBE-D3": -0.74, "HSE06-D3": -0.89, "ωB97M-V": -0.77}, {"member": "imidazole", "note": "0.9 per nm²; N bonded to the surface's Al at 2.00 Å; counted from a metastable form of the clean slab; its class is unchecked against measurements", "r²SCAN+rVV10": -1.55, "rev-vdW-DF2": -1.45, "RPBE-D3": -1.43, "HSE06-D3": -1.52, "ωB97M-V": -1.59}, {"member": "triazole", "note": "0.9 per nm²; N bonded to the surface's Al at 2.02 Å, hydrogen-bonded; counted from a metastable form of the clean slab; its class is unchecked against measurements", "r²SCAN+rVV10": -1.55, "rev-vdW-DF2": -1.44, "RPBE-D3": -1.36, "HSE06-D3": -1.52, "ωB97M-V": -1.54}, {"member": "benzotriazole", "note": "0.9 per nm²; N bonded to the surface's Al at 2.11 Å, hydrogen-bonded; counted from a metastable form of the clean slab; its class is unchecked against measurements", "r²SCAN+rVV10": -1.53, "rev-vdW-DF2": -1.4, "RPBE-D3": -1.32, "HSE06-D3": -1.48, "ωB97M-V": -1.53}], "agreement": {"margin": 0.05, "all methods": {"on_each_member's_sign": {"agree": 7, "disagree": 0}, "on_each_pair's_order": {"agree": 15, "disagree": 0, "too_close_to_tell": 6}}, "rev-vdW-DF2 against r²SCAN+rVV10": {"on_each_member's_sign": {"agree": 7, "disagree": 0}, "on_each_pair's_order": {"agree": 16, "disagree": 0, "too_close_to_tell": 5}, "mean_difference": 0.101, "mean_absolute_difference_as_percent_of_the_mean_size": 8.4, "mean_absolute_difference_in_changes_between_members_as_percent_of_their_mean_size": 4.8}, "RPBE-D3 against r²SCAN+rVV10": {"on_each_member's_sign": {"agree": 7, "disagree": 0}, "on_each_pair's_order": {"agree": 15, "disagree": 0, "too_close_to_tell": 6}, "mean_difference": 0.0886, "mean_absolute_difference_as_percent_of_the_mean_size": 8.2, "mean_absolute_difference_in_changes_between_members_as_percent_of_their_mean_size": 25.3}, "HSE06-D3 against r²SCAN+rVV10": {"on_each_member's_sign": {"agree": 7, "disagree": 0}, "on_each_pair's_order": {"agree": 16, "disagree": 0, "too_close_to_tell": 5}, "mean_difference": -0.0343, "mean_absolute_difference_as_percent_of_the_mean_size": 5.9, "mean_absolute_difference_in_changes_between_members_as_percent_of_their_mean_size": 21.9}, "ωB97M-V against r²SCAN+rVV10": {"on_each_member's_sign": {"agree": 7, "disagree": 0}, "on_each_pair's_order": {"agree": 16, "disagree": 0, "too_close_to_tell": 5}, "mean_difference": -0.0186, "mean_absolute_difference_as_percent_of_the_mean_size": 1.8, "mean_absolute_difference_in_changes_between_members_as_percent_of_their_mean_size": 5.2}}}]}